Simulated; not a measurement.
{"material": "P2₁/c As₂Se₃(010) on F-43m BeS(110)", "family": "junctions of semiconductors and insulators", "design": {"substrate": "BeS", "film": "As2Se3", "fit": 1}, "method": "One abrupt interface between two stoichiometric slabs in vacuum, at 0 K, with the film strained to the substrate. Indices are on the axes of each space group's standard setting. Each crystal was relaxed beforehand in r²SCAN+rVV10 in VASP. The learned potential PET-MAD ranked its faces and endings, and with D3 chose the arrangement, and but for magnetic metals and some other magnets set the film's thinning and inner displacements and each slab's far face, which DFT holds as they are. r²SCAN+rVV10 in our DFT code (PAW, 480 eV, dipole correction) relaxed up to 6 Å on each side of the interface, and the same atoms of each slab alone, for up to three pairs of endings. The values are those of the pair with the highest work of separation less the cost of its two cuts, which is the potential's less what the bare slabs gain in DFT. Band edges are those of the unstrained bulk crystals in HSE06, plus any spin–orbit shift from r²SCAN in VASP, lined up by the atoms' potentials in each slab's middle, and followed to the interface along any field there.", "check_against_measurements": {"summary": "The valence offsets were compared with published measurements on 103 pairs, whatever face was measured, and the conduction offsets on 40, many of them derived from measured gaps. They were 0.91 and 0.93 eV off (root mean square). Half of the valence offsets were within 0.38 eV, but 19 missed by over 1 eV, and the worst by 3.9 eV. Sorted afterwards, those with a face that is said to be made neutral by a partly filled plane, or with a warning of a field, did no better than predicting no change, and those with a gap of over 6 eV were about 1.2 eV off. The work and the dipole are unchecked. About a fifth of the library was added after this comparison: most of its magnets, ordered alloys and semimetals, every crystal of over 24 atoms, and those with Pr, Nd or a noble gas.", "properties": {"valence offset": {"bar": "missed, with a mean error in a change of 0.92 eV, against a bar of 0.35 and 1.76 for predicting no change", "least_change_taken_as_resolved": "0.95 eV"}, "conduction offset": {"bar": "missed, with a mean error in a change of 0.70 eV, against a bar of 0.35 and 1.42 for predicting no change", "least_change_taken_as_resolved": "0.95 eV"}}}, "known_limit": "Our DFT code often warns that a k-mesh, which is shifted off Γ, lacks the crystal's symmetry. For 107 bulk crystals with that warning, the HSE06 gaps were within 0.1 eV of VASP's. Its effect on the slabs is untested.", "warnings": ["Nothing tests how far the two crystals would react in time, or whether this interface could be grown. Other faces, endings or oxygen contents can give very different values."], "substrate": {"formula": "BeS", "space_group": "F-43m", "lattice_lengths_A": [4.865, 4.865, 4.865], "face": "(110)", "cells_in_the_ending": 1, "outer_planes_before_relaxing": "BeS, BeS at 1.7 Å", "on_the_relaxed_bare_face": "each element's outermost atom lies at a depth of 0.0 Å for S and 0.5 Å for Be", "hse06_gap_eV": 4.08, "r2scan_rvv10_gap_without_spin_orbit_coupling_eV": 3.53, "spin_orbit_coupling_included": false, "bare_ionisation_energy_eV": 7.17, "bare_electron_affinity_eV": 3.1}, "film": {"formula": "As2Se3", "space_group": "P2_1/c", "lattice_lengths_A": [4.306, 9.982, 12.828], "face": "(010)", "cells_in_the_ending": 1, "outer_planes_before_relaxing": "Se₂, As₂Se at 1.0 Å, As₂Se at 2.2 Å, Se₂ at 3.0 Å", "on_the_relaxed_bare_face": "each element's outermost atom lies at a depth of 0.0 Å for Se and 0.8 Å for As", "note": "The lattice lengths are the unstrained crystal's, and the bare levels the strained film's.", "hse06_gap_eV": 1.96, "r2scan_rvv10_gap_without_spin_orbit_coupling_eV": 1.47, "spin_orbit_coupling_included": true, "bare_ionisation_energy_eV": 5.62, "bare_electron_affinity_eV": 3.65}, "fit": "2 cells of As₂Se₃(010) on 6 of BeS(110), with [100] along [1-1-1], in 100.4 Å² and 232 atoms; the film is strained by −1.4% and −2.4% in the plane and +1.3% along its normal", "values": {"valence_offset_eV": 1.45, "conduction_offset_eV": -0.66, "work_of_separation_J_per_m2": 0.24, "shortest_distance_across_A": 3.23, "interface_dipole_eV": -0.1, "alignment": "straddling (type I), with the lower conduction edge in As₂Se₃ and the higher valence edge in As₂Se₃"}, "standard_errors": {}, "definitions": {"valence_offset_eV": "The film's valence edge less the substrate's.", "conduction_offset_eV": "The film's conduction edge less the substrate's.", "work_of_separation_J_per_m2": "The energy to part the interface into two relaxed slabs, with the film still strained.", "shortest_distance_across_A": "The shortest distance between an atom of the substrate and one of the film.", "interface_dipole_eV": "How far joining raises the film's levels against the substrate's, from where a common vacuum level puts them."}, "search": ["the learned potential PET-MAD, with D3's dispersion, relaxed 32 placings, and has a work of separation of 0.26 J/m² for this one", "BeS ends, before relaxing and in one cell of its face, in BeS, BeS at 1.7 Å", "As₂Se₃ ends, before relaxing and in one cell of its face, in Se₂, As₂Se at 1.0 Å, As₂Se at 2.2 Å, Se₂ at 3.0 Å"], "other_endings": [], "bonding": "shortest distance across 3.23 Å (Se–Be, the film's atom first); contacts within 1.17 times their covalent radii and 0.7 Å of both atoms' shortest: none", "structure": {"cell_A": [[6.88, 4.865, 0.0], [-6.88, 9.729, 0.0], [0.0, 0.0, 57.6]], "symbols": "Be S Be S Be S Be S Be S Be S Be S Be S Be S Be S Be S Be S Be S Be S Be S Be S Be S Be S Be S Be S Be S Be S Be S Be S Be S Be S Be S Be S Be S Be S Be S Be S Be S Be S Be S Be S Be S Be S Be S Be S Be S Be S Be S Be S Be S Be S Be S Be S Be S Be S Be S Be S Be S Be S Be S Be S Be S Be S Be S Be S Be S Be S Be S Be S Be S Be S Se Se As As Se Se As As Se Se Se Se As As Se Se As As Se Se Se Se As As Se Se As As Se Se Se Se As As Se Se As As Se Se Se Se As As Se Se As As Se Se Se Se As As Se Se As As Se Se Se Se As As Se Se As As Se Se Se Se As As Se Se As As Se Se Se Se As As Se Se As As Se Se Se Se As As Se Se As As Se Se", "substrate_atoms": 132, "positions_from_the_learned_potential_A": [[3.44, 9.39, 7.59], [-1.72, 8.45, 7.1], [-1.72, 7.3, 8.85], [-3.44, 6.08, 8.9], [3.44, 9.73, 10.63], [-1.72, 8.51, 10.6], [-1.72, 7.3, 12.32], [-3.44, 6.08, 12.32], [3.44, 9.73, 14.04], [-1.72, 8.51, 14.04], [-1.72, 7.3, 15.76], [-3.44, 6.08, 15.76], [3.44, 9.73, 17.48], [-1.72, 8.51, 17.48], [-1.72, 7.3, 19.2], [-3.44, 6.08, 19.2], [3.44, 9.72, 20.89], [-1.73, 8.51, 20.92], [-1.73, 7.3, 22.66], [-3.44, 6.08, 22.63], [3.44, 9.42, 23.98], [-1.74, 8.47, 24.4], [-3.44, 9.39, 7.59], [-1.72, 13.32, 7.1], [-1.72, 12.16, 8.85], [-3.44, 10.95, 8.9], [-3.44, 9.73, 10.63], [-1.72, 13.37, 10.6], [-1.72, 12.16, 12.32], [-3.44, 10.95, 12.32], [-3.44, 9.73, 14.04], [-1.72, 13.38, 14.04], [-1.72, 12.16, 15.76], [-3.44, 10.95, 15.76], [-3.44, 9.73, 17.48], [5.16, 3.65, 17.48], [-1.72, 12.16, 19.2], [-3.44, 10.95, 19.2], [-3.45, 9.73, 20.9], [-1.72, 13.37, 20.93], [-1.72, 12.17, 22.67], [-3.45, 10.96, 22.63], [-3.46, 9.4, 23.94], [-1.73, 13.35, 24.41], [-0.0, 14.26, 7.59], [1.72, 3.59, 7.1], [1.72, 2.43, 8.85], [0.0, 1.22, 8.9], [0.0, 14.59, 10.63], [1.72, 3.64, 10.6], [1.72, 2.43, 12.32], [-0.0, 1.22, 12.32], [0.0, 14.59, 14.04], [1.72, 3.65, 14.04], [1.72, 2.43, 15.76], [0.0, 1.22, 15.76], [-0.0, 14.59, 17.48], [1.72, 3.65, 17.48], [1.72, 2.43, 19.2], [0.0, 1.22, 19.2], [0.0, 0.0, 20.9], [1.72, 3.65, 20.93], [1.72, 2.45, 22.69], [0.0, 1.24, 22.64], [0.01, 14.27, 23.95], [1.71, 3.62, 24.45], [-0.0, 4.53, 7.59], [1.72, 8.45, 7.1], [1.72, 7.3, 8.85], [0.0, 6.08, 8.9], [0.0, 4.86, 10.63], [1.72, 8.51, 10.6], [1.72, 7.3, 12.32], [-0.0, 6.08, 12.32], [0.0, 4.86, 14.04], [1.72, 8.51, 14.04], [1.72, 7.3, 15.76], [0.0, 6.08, 15.76], [0.0, 4.86, 17.48], [1.72, 8.51, 17.48], [1.72, 7.3, 19.2], [-0.0, 6.08, 19.2], [-0.0, 4.86, 20.89], [1.72, 8.51, 20.92], [1.72, 7.29, 22.65], [-0.01, 6.09, 22.63], [-0.01, 4.55, 23.96], [1.72, 8.45, 24.39], [-0.0, 9.39, 7.59], [-5.16, 8.45, 7.1], [-5.16, 7.3, 8.85], [0.0, 10.95, 8.9], [0.0, 9.73, 10.63], [-5.16, 8.51, 10.6], [1.72, 12.16, 12.32], [-0.0, 10.95, 12.32], [0.0, 9.73, 14.04], [-5.16, 8.51, 14.04], [1.72, 12.16, 15.76], [-0.0, 10.95, 15.76], [0.0, 9.73, 17.48], [-5.16, 8.51, 17.48], [1.72, 12.16, 19.2], [-0.0, 10.95, 19.2], [-0.0, 9.73, 20.89], [-5.16, 8.51, 20.93], [-5.16, 7.3, 22.67], [-0.01, 10.96, 22.63], [-0.01, 9.4, 23.94], [-5.16, 8.44, 24.41], [3.44, 4.53, 7.59], [-1.72, 3.59, 7.1], [-1.72, 2.43, 8.85], [3.44, 6.08, 8.9], [3.44, 4.86, 10.63], [-1.72, 3.64, 10.6], [-1.72, 2.43, 12.32], [3.44, 6.08, 12.32], [3.44, 4.86, 14.04], [-1.72, 3.65, 14.04], [5.16, 7.3, 15.76], [3.44, 6.08, 15.76], [3.44, 4.86, 17.48], [-1.72, 3.65, 17.48], [5.16, 7.3, 19.2], [3.44, 6.08, 19.2], [3.44, 4.86, 20.89], [-1.72, 3.64, 20.94], [-1.72, 2.44, 22.69], [3.44, 6.09, 22.62], [3.43, 4.55, 23.93], [-1.72, 3.6, 24.46], [5.17, 4.37, 50.5], [2.13, 8.7, 50.31], [0.51, 13.61, 49.64], [2.42, 10.96, 49.47], [2.0, 5.4, 49.43], [0.27, 11.48, 48.46], [4.15, 4.88, 48.4], [2.24, 7.51, 48.25], [-3.03, 12.36, 47.57], [0.02, 8.02, 47.36], [-1.69, 2.48, 45.48], [-5.49, 7.84, 45.17], [2.98, 7.84, 44.59], [1.07, 10.47, 44.34], [4.94, 3.85, 44.38], [3.22, 9.93, 43.33], [2.79, 4.39, 43.36], [-2.19, 11.49, 43.12], [3.11, 6.62, 42.53], [0.03, 11.0, 42.22], [5.0, 4.28, 40.43], [1.93, 8.66, 40.11], [0.34, 13.52, 39.53], [2.26, 10.9, 39.28], [1.82, 5.36, 39.33], [0.1, 11.44, 38.27], [3.97, 4.82, 38.31], [2.06, 7.44, 38.06], [3.65, 2.58, 37.48], [-0.15, 7.93, 37.17], [-1.69, 2.48, 35.37], [-5.49, 7.84, 35.06], [2.98, 7.84, 34.48], [1.07, 10.47, 34.23], [4.94, 3.85, 34.27], [3.22, 9.93, 33.22], [2.79, 4.39, 33.26], [-2.19, 11.49, 33.01], [3.11, 6.62, 32.42], [0.03, 11.0, 32.11], [5.25, 4.5, 30.18], [2.28, 8.78, 30.01], [0.6, 13.68, 29.36], [-4.36, 6.19, 29.2], [2.09, 5.47, 29.0], [0.35, 11.55, 28.19], [4.24, 4.89, 28.03], [2.32, 7.66, 27.9], [-2.91, 12.3, 27.36], [0.07, 8.16, 27.2], [1.73, 1.94, 50.5], [-1.31, 6.27, 50.31], [-2.93, 11.18, 49.64], [-1.02, 8.52, 49.47], [-1.44, 2.97, 49.43], [-3.17, 9.05, 48.46], [0.71, 2.45, 48.4], [-1.2, 5.07, 48.25], [-6.47, 9.92, 47.57], [-3.42, 5.59, 47.36], [1.75, 4.91, 45.48], [-2.05, 10.27, 45.17], [-0.46, 5.41, 44.59], [-2.37, 8.04, 44.34], [1.5, 1.41, 44.38], [-0.22, 7.49, 43.33], [-0.65, 1.95, 43.36], [-5.63, 9.06, 43.12], [-0.33, 4.19, 42.53], [-3.41, 8.57, 42.22], [1.56, 1.85, 40.43], [-1.51, 6.23, 40.11], [-3.1, 11.08, 39.53], [-1.18, 8.47, 39.28], [-1.62, 2.93, 39.33], [-3.34, 9.0, 38.27], [0.53, 2.38, 38.31], [-1.38, 5.0, 38.06], [0.21, 0.15, 37.48], [-3.59, 5.5, 37.17], [1.75, 4.91, 35.37], [-2.05, 10.27, 35.06], [-0.46, 5.41, 34.48], [-2.37, 8.04, 34.23], [1.5, 1.41, 34.27], [-0.22, 7.49, 33.22], [-0.65, 1.95, 33.26], [-5.63, 9.06, 33.01], [-0.33, 4.19, 32.42], [-3.41, 8.57, 32.11], [1.76, 2.04, 30.26], [-1.22, 6.27, 30.01], [-2.87, 11.23, 29.48], [-0.92, 8.57, 29.34], [-1.37, 3.04, 29.0], [-3.06, 9.12, 28.29], [0.83, 2.54, 28.09], [-1.13, 5.2, 27.87], [-6.31, 10.01, 27.29], [-3.36, 5.75, 27.07]], "relaxed_positions_A": [[3.44, 9.39, 7.59], [-1.72, 8.45, 7.1], [-1.72, 7.3, 8.85], [-3.44, 6.08, 8.9], [3.44, 9.73, 10.63], [-1.72, 8.51, 10.6], [-1.72, 7.3, 12.32], [-3.44, 6.08, 12.32], [3.44, 9.73, 14.04], [-1.72, 8.51, 14.04], [-1.72, 7.3, 15.76], [-3.44, 6.08, 15.76], [3.44, 9.73, 17.48], [-1.72, 8.51, 17.48], [-1.72, 7.3, 19.2], [-3.44, 6.08, 19.2], [3.44, 9.72, 20.91], [-1.72, 8.5, 20.92], [-1.73, 7.3, 22.68], [-3.44, 6.07, 22.65], [3.44, 9.45, 24.06], [-1.73, 8.46, 24.4], [-3.44, 9.39, 7.59], [-1.72, 13.32, 7.1], [-1.72, 12.16, 8.85], [-3.44, 10.95, 8.9], [-3.44, 9.73, 10.63], [-1.72, 13.37, 10.6], [-1.72, 12.16, 12.32], [-3.44, 10.95, 12.32], [-3.44, 9.73, 14.04], [-1.72, 13.38, 14.04], [-1.72, 12.16, 15.76], [-3.44, 10.95, 15.76], [-3.44, 9.73, 17.48], [5.16, 3.65, 17.48], [-1.72, 12.16, 19.2], [-3.44, 10.95, 19.2], [-3.44, 9.73, 20.91], [-1.72, 13.37, 20.93], [-1.72, 12.17, 22.69], [-3.44, 10.96, 22.64], [-3.45, 9.42, 23.99], [-1.72, 13.35, 24.42], [-0.0, 14.26, 7.59], [1.72, 3.59, 7.1], [1.72, 2.43, 8.85], [0.0, 1.22, 8.9], [0.0, 14.59, 10.63], [1.72, 3.64, 10.6], [1.72, 2.43, 12.32], [0.0, 1.22, 12.32], [0.0, 14.59, 14.04], [1.72, 3.65, 14.04], [1.72, 2.43, 15.76], [0.0, 1.22, 15.76], [0.0, 14.59, 17.48], [1.72, 3.65, 17.48], [1.72, 2.43, 19.2], [0.0, 1.22, 19.2], [0.0, -0.0, 20.91], [1.72, 3.64, 20.93], [1.72, 2.45, 22.71], [0.01, 1.23, 22.65], [0.02, 14.29, 24.01], [1.72, 3.62, 24.47], [-0.0, 4.53, 7.59], [1.72, 8.45, 7.1], [1.72, 7.3, 8.85], [0.0, 6.08, 8.9], [0.0, 4.86, 10.63], [1.72, 8.51, 10.6], [1.72, 7.3, 12.32], [0.0, 6.08, 12.32], [0.0, 4.86, 14.04], [1.72, 8.51, 14.04], [1.72, 7.3, 15.76], [0.0, 6.08, 15.76], [0.0, 4.86, 17.48], [1.72, 8.51, 17.48], [1.72, 7.3, 19.2], [0.0, 6.08, 19.2], [-0.0, 4.86, 20.91], [1.72, 8.5, 20.92], [1.72, 7.29, 22.67], [-0.01, 6.08, 22.64], [-0.0, 4.56, 24.0], [1.72, 8.45, 24.4], [-0.0, 9.39, 7.59], [-5.16, 8.45, 7.1], [-5.16, 7.3, 8.85], [0.0, 10.95, 8.9], [0.0, 9.73, 10.63], [-5.16, 8.51, 10.6], [1.72, 12.16, 12.32], [0.0, 10.95, 12.32], [0.0, 9.73, 14.04], [-5.16, 8.51, 14.04], [1.72, 12.16, 15.76], [0.0, 10.95, 15.76], [0.0, 9.73, 17.48], [-5.16, 8.51, 17.48], [1.72, 12.16, 19.2], [0.0, 10.95, 19.2], [-0.0, 9.72, 20.9], [-5.16, 8.5, 20.93], [-5.15, 7.29, 22.69], [-0.0, 10.95, 22.63], [-0.01, 9.42, 23.98], [-5.15, 8.44, 24.42], [3.44, 4.53, 7.59], [-1.72, 3.59, 7.1], [-1.72, 2.43, 8.85], [3.44, 6.08, 8.9], [3.44, 4.86, 10.63], [-1.72, 3.64, 10.6], [-1.72, 2.43, 12.32], [3.44, 6.08, 12.32], [3.44, 4.86, 14.04], [-1.72, 3.65, 14.04], [5.16, 7.3, 15.76], [3.44, 6.08, 15.76], [3.44, 4.86, 17.48], [-1.72, 3.65, 17.48], [5.16, 7.3, 19.2], [3.44, 6.08, 19.2], [3.44, 4.86, 20.9], [-1.72, 3.64, 20.94], [-1.72, 2.44, 22.71], [3.44, 6.09, 22.63], [3.44, 4.56, 23.97], [-1.71, 3.6, 24.48], [5.34, 4.4, 50.48], [2.3, 8.73, 50.29], [0.68, 13.64, 49.62], [2.59, 10.99, 49.44], [2.17, 5.43, 49.41], [0.44, 11.51, 48.43], [4.32, 4.91, 48.38], [2.41, 7.54, 48.22], [-2.86, 12.39, 47.54], [0.19, 8.05, 47.33], [-1.52, 2.51, 45.46], [-5.32, 7.87, 45.15], [3.15, 7.87, 44.56], [1.24, 10.5, 44.31], [5.11, 3.88, 44.35], [3.39, 9.96, 43.3], [2.96, 4.42, 43.34], [-2.02, 11.53, 43.09], [3.28, 6.65, 42.51], [0.2, 11.03, 42.2], [5.17, 4.31, 40.41], [2.1, 8.69, 40.09], [0.51, 13.55, 39.51], [2.43, 10.93, 39.26], [1.98, 5.39, 39.3], [0.27, 11.47, 38.24], [4.14, 4.85, 38.29], [2.23, 7.47, 38.04], [3.82, 2.61, 37.45], [0.02, 7.96, 37.14], [-1.52, 2.51, 35.35], [-5.32, 7.87, 35.04], [3.15, 7.87, 34.45], [1.24, 10.5, 34.21], [5.11, 3.88, 34.24], [3.39, 9.96, 33.2], [2.96, 4.42, 33.23], [-2.02, 11.53, 32.98], [3.28, 6.65, 32.4], [0.2, 11.03, 32.09], [5.25, 4.52, 30.17], [2.28, 8.79, 30.01], [0.58, 13.67, 29.34], [-4.38, 6.19, 29.2], [2.09, 5.49, 29.07], [0.33, 11.55, 28.17], [4.2, 4.9, 28.04], [2.3, 7.64, 27.91], [-2.92, 12.31, 27.38], [0.05, 8.18, 27.22], [1.9, 1.97, 50.48], [-1.14, 6.3, 50.29], [-2.76, 11.21, 49.62], [-0.85, 8.56, 49.44], [-1.27, 3.0, 49.41], [-3.0, 9.08, 48.43], [0.88, 2.48, 48.38], [-1.03, 5.11, 48.22], [-6.3, 9.96, 47.54], [-3.25, 5.62, 47.33], [1.92, 4.95, 45.46], [-1.88, 10.3, 45.15], [-0.29, 5.44, 44.56], [-2.2, 8.07, 44.31], [1.67, 1.45, 44.35], [-0.05, 7.53, 43.3], [-0.48, 1.99, 43.34], [-5.46, 9.09, 43.09], [-0.16, 4.22, 42.51], [-3.24, 8.6, 42.2], [1.73, 1.88, 40.41], [-1.34, 6.26, 40.09], [-2.93, 11.12, 39.51], [-1.01, 8.5, 39.26], [-1.46, 2.96, 39.3], [-3.17, 9.04, 38.24], [0.7, 2.42, 38.29], [-1.21, 5.04, 38.04], [0.38, 0.18, 37.45], [-3.42, 5.53, 37.14], [1.92, 4.95, 35.35], [-1.88, 10.3, 35.04], [-0.29, 5.44, 34.45], [-2.2, 8.07, 34.21], [1.67, 1.45, 34.24], [-0.05, 7.53, 33.2], [-0.48, 1.99, 33.23], [-5.46, 9.09, 32.98], [-0.16, 4.22, 32.4], [-3.24, 8.6, 32.09], [1.75, 2.05, 30.26], [-1.24, 6.27, 29.99], [-2.89, 11.22, 29.49], [-0.94, 8.58, 29.36], [-1.38, 3.05, 29.05], [-3.06, 9.13, 28.27], [0.8, 2.55, 28.11], [-1.15, 5.19, 27.86], [-6.31, 10.01, 27.28], [-3.36, 5.76, 27.06]], "largest_force_eV_per_A": 0.014}, "run_times": ["structure search with the learned potential PET-MAD and D3 (232 atoms): 713 s on 16 vCPUs (AMD EPYC).", "r²SCAN+rVV10 potentials and edges of a bulk crystal in our DFT code, 2 runs (2 to 20 atoms): 4 to 7 s each on 16 vCPUs (AMD EPYC).", "HSE06 band edges of a bulk crystal in our DFT code, 2 runs (2 to 20 atoms): 6 to 35 s each on 16 vCPUs (AMD EPYC).", "r²SCAN+rVV10 relaxation of a slab in our DFT code, 3 runs (100 to 232 atoms): 70 to 1,225 s each on 16 vCPUs (AMD EPYC, Intel Xeon).", "r²SCAN+rVV10 single point of a slab in our DFT code, 3 runs (100 to 232 atoms): 62 to 821 s each on 16 vCPUs (AMD EPYC, Intel Xeon)."]}